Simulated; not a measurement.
{"series": "On bare anatase TiO₂(101), a reagent hands one Cl to one Ti atom, while the rest of it bonds to an O atom", "what_changes": "the reagent", "about": "These values are gathered from the members' own records, and the series may have further members that aren't given here. A pair of members is compared in the methods that have both. The methods disagree on it if two put it in opposite orders, each by more than any stated margin, and it's otherwise too close to tell if one is within that margin. Signs are counted likewise. A percentage is null where the mean size is within the margin. Agreement between methods doesn't show that they're right.", "quantities": [{"quantity": "the barrier from the lowest earlier minimum on the surface to the saddle, in eV", "methods_and_checks": ["A model of a step in thermal atomic layer etching. Materials and reagents are varied systematically, so this pair needn't be a known or workable etch. A star marks what is bound to the surface. Each gas is the one written molecule, though some would condense or form dimers, as those of Al and Ga do strongly. Plane-wave PAW DFT on slabs in the DFT code, with no zero-point terms. A learned potential proposed the structures, r²SCAN+rVV10 converged them, and any other method is a single point on those. This sort of step hasn't been checked against measurements on surfaces. RPBE has no dispersion term, so can put a state that dispersion binds, as it does a large adsorbed molecule, far too high. The methods' agreement is therefore also counted without it. A search with twice the effort and another seed led DFT to a highest saddle or a product over 0.1 eV lower in 8 of 28 repeated cases (by up to 1.19 eV), and to another sort of outcome in 3. On bare oxides alone, it found a lower one in 4 of 7. Products in which the halogen has also taken the site of one of the surface's O weren't sought, so the series leave out the few that turned up. "], "members": [{"member": "CCl₄", "note": "O* + CCl₄ → O–CCl₃* + Cl*. C goes to a bridging O of the same Ti atom. On its way CCl₃ is held as a cation, with a Bader charge of +0.7. Its path's highest saddle is another motion's."}, {"member": "SOCl₂", "note": "O* + SOCl₂ → O–SOCl* + Cl*. S goes to a bridging O that isn't bonded to that Ti atom.", "r²SCAN+rVV10": 0.44, "HSE06-D3(BJ)": 0.55, "rev-vdW-DF2": 0.42, "RPBE": 0.89, "ωB97M-V": 0.72}, {"member": "SO₂Cl₂", "note": "O* + SO₂Cl₂ → O–SO₂Cl* + Cl*. S goes to a bridging O that isn't bonded to that Ti atom.", "r²SCAN+rVV10": 1.12, "HSE06-D3(BJ)": 1.17, "rev-vdW-DF2": 1.1, "RPBE": 1.48, "ωB97M-V": 1.35}], "agreement": {"margin": 0.03, "all methods but RPBE": {"on_each_member's_sign": {"agree": 2, "disagree": 0}, "on_each_pair's_order": {"agree": 1, "disagree": 0}}, "all methods": {"on_each_member's_sign": {"agree": 2, "disagree": 0}, "on_each_pair's_order": {"agree": 1, "disagree": 0}}, "HSE06-D3(BJ) against r²SCAN+rVV10": {"on_each_member's_sign": {"agree": 2, "disagree": 0}, "on_each_pair's_order": {"agree": 1, "disagree": 0}, "mean_difference": 0.08, "mean_absolute_difference_as_percent_of_the_mean_size": 10.3, "mean_absolute_difference_in_changes_between_members_as_percent_of_their_mean_size": 8.8}, "rev-vdW-DF2 against r²SCAN+rVV10": {"on_each_member's_sign": {"agree": 2, "disagree": 0}, "on_each_pair's_order": {"agree": 1, "disagree": 0}, "mean_difference": -0.02, "mean_absolute_difference_as_percent_of_the_mean_size": 2.6, "mean_absolute_difference_in_changes_between_members_as_percent_of_their_mean_size": 0.0}, "ωB97M-V against r²SCAN+rVV10": {"on_each_member's_sign": {"agree": 2, "disagree": 0}, "on_each_pair's_order": {"agree": 1, "disagree": 0}, "mean_difference": 0.255, "mean_absolute_difference_as_percent_of_the_mean_size": 32.7, "mean_absolute_difference_in_changes_between_members_as_percent_of_their_mean_size": 7.4}, "RPBE against r²SCAN+rVV10": {"on_each_member's_sign": {"agree": 2, "disagree": 0}, "on_each_pair's_order": {"agree": 1, "disagree": 0}, "mean_difference": 0.405, "mean_absolute_difference_as_percent_of_the_mean_size": 51.9, "mean_absolute_difference_in_changes_between_members_as_percent_of_their_mean_size": 13.2}}}, {"quantity": "the largest rise on the whole way from the reactants to the products, any desorption included, in eV", "methods_and_checks": ["A model of a step in thermal atomic layer etching. Materials and reagents are varied systematically, so this pair needn't be a known or workable etch. A star marks what is bound to the surface. Each gas is the one written molecule, though some would condense or form dimers, as those of Al and Ga do strongly. Plane-wave PAW DFT on slabs in the DFT code, with no zero-point terms. A learned potential proposed the structures, r²SCAN+rVV10 converged them, and any other method is a single point on those. This sort of step hasn't been checked against measurements on surfaces. RPBE has no dispersion term, so can put a state that dispersion binds, as it does a large adsorbed molecule, far too high. The methods' agreement is therefore also counted without it. A search with twice the effort and another seed led DFT to a highest saddle or a product over 0.1 eV lower in 8 of 28 repeated cases (by up to 1.19 eV), and to another sort of outcome in 3. On bare oxides alone, it found a lower one in 4 of 7. Products in which the halogen has also taken the site of one of the surface's O weren't sought, so the series leave out the few that turned up. "], "members": [{"member": "CCl₄", "note": "O* + CCl₄ → O–CCl₃* + Cl*. C goes to a bridging O of the same Ti atom. On its way CCl₃ is held as a cation, with a Bader charge of +0.7. Its path's highest saddle is another motion's."}, {"member": "SOCl₂", "note": "O* + SOCl₂ → O–SOCl* + Cl*. S goes to a bridging O that isn't bonded to that Ti atom.", "r²SCAN+rVV10": 0.44, "HSE06-D3(BJ)": 0.55, "rev-vdW-DF2": 0.42, "RPBE": 0.97, "ωB97M-V": 0.72}, {"member": "SO₂Cl₂", "note": "O* + SO₂Cl₂ → O–SO₂Cl* + Cl*. S goes to a bridging O that isn't bonded to that Ti atom.", "r²SCAN+rVV10": 1.12, "HSE06-D3(BJ)": 1.17, "rev-vdW-DF2": 1.1, "RPBE": 1.66, "ωB97M-V": 1.35}], "agreement": {"margin": 0.03, "all methods but RPBE": {"on_each_member's_sign": {"agree": 2, "disagree": 0}, "on_each_pair's_order": {"agree": 1, "disagree": 0}}, "all methods": {"on_each_member's_sign": {"agree": 2, "disagree": 0}, "on_each_pair's_order": {"agree": 1, "disagree": 0}}, "HSE06-D3(BJ) against r²SCAN+rVV10": {"on_each_member's_sign": {"agree": 2, "disagree": 0}, "on_each_pair's_order": {"agree": 1, "disagree": 0}, "mean_difference": 0.08, "mean_absolute_difference_as_percent_of_the_mean_size": 10.3, "mean_absolute_difference_in_changes_between_members_as_percent_of_their_mean_size": 8.8}, "rev-vdW-DF2 against r²SCAN+rVV10": {"on_each_member's_sign": {"agree": 2, "disagree": 0}, "on_each_pair's_order": {"agree": 1, "disagree": 0}, "mean_difference": -0.02, "mean_absolute_difference_as_percent_of_the_mean_size": 2.6, "mean_absolute_difference_in_changes_between_members_as_percent_of_their_mean_size": 0.0}, "ωB97M-V against r²SCAN+rVV10": {"on_each_member's_sign": {"agree": 2, "disagree": 0}, "on_each_pair's_order": {"agree": 1, "disagree": 0}, "mean_difference": 0.255, "mean_absolute_difference_as_percent_of_the_mean_size": 32.7, "mean_absolute_difference_in_changes_between_members_as_percent_of_their_mean_size": 7.4}, "RPBE against r²SCAN+rVV10": {"on_each_member's_sign": {"agree": 2, "disagree": 0}, "on_each_pair's_order": {"agree": 1, "disagree": 0}, "mean_difference": 0.535, "mean_absolute_difference_as_percent_of_the_mean_size": 68.6, "mean_absolute_difference_in_changes_between_members_as_percent_of_their_mean_size": 1.5}}}, {"quantity": "the saddle's energy from the gas, in eV", "methods_and_checks": ["A model of a step in thermal atomic layer etching. Materials and reagents are varied systematically, so this pair needn't be a known or workable etch. A star marks what is bound to the surface. Each gas is the one written molecule, though some would condense or form dimers, as those of Al and Ga do strongly. Plane-wave PAW DFT on slabs in the DFT code, with no zero-point terms. A learned potential proposed the structures, r²SCAN+rVV10 converged them, and any other method is a single point on those. This sort of step hasn't been checked against measurements on surfaces. RPBE has no dispersion term, so can put a state that dispersion binds, as it does a large adsorbed molecule, far too high. The methods' agreement is therefore also counted without it. A search with twice the effort and another seed led DFT to a highest saddle or a product over 0.1 eV lower in 8 of 28 repeated cases (by up to 1.19 eV), and to another sort of outcome in 3. On bare oxides alone, it found a lower one in 4 of 7. Products in which the halogen has also taken the site of one of the surface's O weren't sought, so the series leave out the few that turned up. "], "members": [{"member": "CCl₄", "note": "O* + CCl₄ → O–CCl₃* + Cl*. C goes to a bridging O of the same Ti atom. On its way CCl₃ is held as a cation, with a Bader charge of +0.7. Its path's highest saddle is another motion's."}, {"member": "SOCl₂", "note": "O* + SOCl₂ → O–SOCl* + Cl*. S goes to a bridging O that isn't bonded to that Ti atom.", "r²SCAN+rVV10": -0.38, "HSE06-D3(BJ)": -0.35, "rev-vdW-DF2": -0.25, "RPBE": 0.97, "ωB97M-V": -0.17}, {"member": "SO₂Cl₂", "note": "O* + SO₂Cl₂ → O–SO₂Cl* + Cl*. S goes to a bridging O that isn't bonded to that Ti atom.", "r²SCAN+rVV10": 0.45, "HSE06-D3(BJ)": 0.38, "rev-vdW-DF2": 0.58, "RPBE": 1.66, "ωB97M-V": 0.6}], "agreement": {"margin": 0.03, "all methods but RPBE": {"on_each_member's_sign": {"agree": 2, "disagree": 0}, "on_each_pair's_order": {"agree": 1, "disagree": 0}}, "all methods": {"on_each_member's_sign": {"agree": 1, "disagree": 1}, "on_each_pair's_order": {"agree": 1, "disagree": 0}}, "HSE06-D3(BJ) against r²SCAN+rVV10": {"on_each_member's_sign": {"agree": 2, "disagree": 0}, "on_each_pair's_order": {"agree": 1, "disagree": 0}, "mean_difference": -0.02, "mean_absolute_difference_as_percent_of_the_mean_size": 12.0, "mean_absolute_difference_in_changes_between_members_as_percent_of_their_mean_size": 12.0}, "rev-vdW-DF2 against r²SCAN+rVV10": {"on_each_member's_sign": {"agree": 2, "disagree": 0}, "on_each_pair's_order": {"agree": 1, "disagree": 0}, "mean_difference": 0.13, "mean_absolute_difference_as_percent_of_the_mean_size": 31.3, "mean_absolute_difference_in_changes_between_members_as_percent_of_their_mean_size": 0.0}, "ωB97M-V against r²SCAN+rVV10": {"on_each_member's_sign": {"agree": 2, "disagree": 0}, "on_each_pair's_order": {"agree": 1, "disagree": 0}, "mean_difference": 0.18, "mean_absolute_difference_as_percent_of_the_mean_size": 43.4, "mean_absolute_difference_in_changes_between_members_as_percent_of_their_mean_size": 7.2}, "RPBE against r²SCAN+rVV10": {"on_each_member's_sign": {"agree": 1, "disagree": 1}, "on_each_pair's_order": {"agree": 1, "disagree": 0}, "mean_difference": 1.28, "mean_absolute_difference_as_percent_of_the_mean_size": 308.4, "mean_absolute_difference_in_changes_between_members_as_percent_of_their_mean_size": 16.9}}}, {"quantity": "the adsorption energy, in eV", "methods_and_checks": ["A model of a step in thermal atomic layer etching. Materials and reagents are varied systematically, so this pair needn't be a known or workable etch. A star marks what is bound to the surface. Each gas is the one written molecule, though some would condense or form dimers, as those of Al and Ga do strongly. Plane-wave PAW DFT on slabs in the DFT code, with no zero-point terms. A learned potential proposed the structures, r²SCAN+rVV10 converged them, and any other method is a single point on those. This sort of step hasn't been checked against measurements on surfaces. RPBE has no dispersion term, so can put a state that dispersion binds, as it does a large adsorbed molecule, far too high. The methods' agreement is therefore also counted without it. A search with twice the effort and another seed led DFT to a highest saddle or a product over 0.1 eV lower in 8 of 28 repeated cases (by up to 1.19 eV), and to another sort of outcome in 3. On bare oxides alone, it found a lower one in 4 of 7. Products in which the halogen has also taken the site of one of the surface's O weren't sought, so the series leave out the few that turned up. "], "members": [{"member": "CCl₄", "note": "O* + CCl₄ → O–CCl₃* + Cl*. Its own record lists a doubt.", "r²SCAN+rVV10": -0.6, "HSE06-D3(BJ)": -0.67, "rev-vdW-DF2": -0.46, "RPBE": 0.37}, {"member": "SOCl₂", "note": "O* + SOCl₂ → O–SOCl* + Cl*.", "r²SCAN+rVV10": -0.82, "HSE06-D3(BJ)": -0.9, "rev-vdW-DF2": -0.66, "RPBE": 0.09, "ωB97M-V": -0.89}, {"member": "SO₂Cl₂", "note": "O* + SO₂Cl₂ → O–SO₂Cl* + Cl*.", "r²SCAN+rVV10": -0.67, "HSE06-D3(BJ)": -0.79, "rev-vdW-DF2": -0.52, "RPBE": 0.18, "ωB97M-V": -0.74}], "agreement": {"margin": 0.03, "all methods but RPBE": {"on_each_member's_sign": {"agree": 3, "disagree": 0}, "on_each_pair's_order": {"agree": 3, "disagree": 0}}, "all methods": {"on_each_member's_sign": {"agree": 0, "disagree": 3}, "on_each_pair's_order": {"agree": 3, "disagree": 0}}, "HSE06-D3(BJ) against r²SCAN+rVV10": {"on_each_member's_sign": {"agree": 3, "disagree": 0}, "on_each_pair's_order": {"agree": 3, "disagree": 0}, "mean_difference": -0.09, "mean_absolute_difference_as_percent_of_the_mean_size": 12.9, "mean_absolute_difference_in_changes_between_members_as_percent_of_their_mean_size": 22.7}, "rev-vdW-DF2 against r²SCAN+rVV10": {"on_each_member's_sign": {"agree": 3, "disagree": 0}, "on_each_pair's_order": {"agree": 3, "disagree": 0}, "mean_difference": 0.15, "mean_absolute_difference_as_percent_of_the_mean_size": 21.5, "mean_absolute_difference_in_changes_between_members_as_percent_of_their_mean_size": 9.1}, "ωB97M-V against r²SCAN+rVV10": {"on_each_member's_sign": {"agree": 2, "disagree": 0}, "on_each_pair's_order": {"agree": 1, "disagree": 0}, "mean_difference": -0.07, "mean_absolute_difference_as_percent_of_the_mean_size": 9.4, "mean_absolute_difference_in_changes_between_members_as_percent_of_their_mean_size": 0.0}, "RPBE against r²SCAN+rVV10": {"on_each_member's_sign": {"agree": 0, "disagree": 3}, "on_each_pair's_order": {"agree": 3, "disagree": 0}, "mean_difference": 0.91, "mean_absolute_difference_as_percent_of_the_mean_size": 130.6, "mean_absolute_difference_in_changes_between_members_as_percent_of_their_mean_size": 54.5}}}, {"quantity": "the reaction energy, in eV", "methods_and_checks": ["A model of a step in thermal atomic layer etching. Materials and reagents are varied systematically, so this pair needn't be a known or workable etch. A star marks what is bound to the surface. Each gas is the one written molecule, though some would condense or form dimers, as those of Al and Ga do strongly. Plane-wave PAW DFT on slabs in the DFT code, with no zero-point terms. A learned potential proposed the structures, r²SCAN+rVV10 converged them, and any other method is a single point on those. This sort of step hasn't been checked against measurements on surfaces. RPBE has no dispersion term, so can put a state that dispersion binds, as it does a large adsorbed molecule, far too high. The methods' agreement is therefore also counted without it. A search with twice the effort and another seed led DFT to a highest saddle or a product over 0.1 eV lower in 8 of 28 repeated cases (by up to 1.19 eV), and to another sort of outcome in 3. On bare oxides alone, it found a lower one in 4 of 7. Products in which the halogen has also taken the site of one of the surface's O weren't sought, so the series leave out the few that turned up. "], "members": [{"member": "CCl₄", "note": "O* + CCl₄ → O–CCl₃* + Cl*. Its own record lists a doubt.", "r²SCAN+rVV10": -1.72, "HSE06-D3(BJ)": -1.71, "rev-vdW-DF2": -1.38, "RPBE": -0.13}, {"member": "SOCl₂", "note": "O* + SOCl₂ → O–SOCl* + Cl*. It's to the lowest product that was found, and not the path's own.", "r²SCAN+rVV10": -2.0, "HSE06-D3(BJ)": -2.08, "rev-vdW-DF2": -1.58, "RPBE": -0.39, "ωB97M-V": -2.07}, {"member": "SO₂Cl₂", "note": "O* + SO₂Cl₂ → O–SO₂Cl* + Cl*. It's to the lowest product that was found, and not the path's own.", "r²SCAN+rVV10": -2.02, "HSE06-D3(BJ)": -2.2, "rev-vdW-DF2": -1.54, "RPBE": -0.39, "ωB97M-V": -2.18}], "agreement": {"margin": 0.03, "all methods but RPBE": {"on_each_member's_sign": {"agree": 3, "disagree": 0}, "on_each_pair's_order": {"agree": 2, "disagree": 1}}, "all methods": {"on_each_member's_sign": {"agree": 3, "disagree": 0}, "on_each_pair's_order": {"agree": 2, "disagree": 1}}, "HSE06-D3(BJ) against r²SCAN+rVV10": {"on_each_member's_sign": {"agree": 3, "disagree": 0}, "on_each_pair's_order": {"agree": 2, "disagree": 0, "too_close_to_tell": 1}, "mean_difference": -0.0833, "mean_absolute_difference_as_percent_of_the_mean_size": 4.7, "mean_absolute_difference_in_changes_between_members_as_percent_of_their_mean_size": 63.3}, "rev-vdW-DF2 against r²SCAN+rVV10": {"on_each_member's_sign": {"agree": 3, "disagree": 0}, "on_each_pair's_order": {"agree": 2, "disagree": 0, "too_close_to_tell": 1}, "mean_difference": 0.413, "mean_absolute_difference_as_percent_of_the_mean_size": 21.6, "mean_absolute_difference_in_changes_between_members_as_percent_of_their_mean_size": 46.7}, "ωB97M-V against r²SCAN+rVV10": {"on_each_member's_sign": {"agree": 2, "disagree": 0}, "on_each_pair's_order": {"agree": 0, "disagree": 0, "too_close_to_tell": 1}, "mean_difference": -0.115, "mean_absolute_difference_as_percent_of_the_mean_size": 5.7, "mean_absolute_difference_in_changes_between_members_as_percent_of_their_mean_size": null}, "RPBE against r²SCAN+rVV10": {"on_each_member's_sign": {"agree": 3, "disagree": 0}, "on_each_pair's_order": {"agree": 2, "disagree": 0, "too_close_to_tell": 1}, "mean_difference": 1.61, "mean_absolute_difference_as_percent_of_the_mean_size": 84.1, "mean_absolute_difference_in_changes_between_members_as_percent_of_their_mean_size": 13.3}}}]}